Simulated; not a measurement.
{"series": "Sb clusters on monolayer WS₂", "what_changes": "the number of atoms", "about": "These values are gathered from the members' own records, and the series may have further members that aren't given here. A pair of members is compared in the methods that have both. The methods disagree on it if two put it in opposite orders, each by more than any stated margin, and it's otherwise too close to tell if one is within that margin. Signs are counted likewise. A percentage is null where the mean size is within the margin. Agreement between methods doesn't show that they're right.", "quantities": [{"quantity": "heaped less flat, for the whole cluster (positive if flat is lower), in eV", "methods_and_checks": ["Slab DFT in our DFT code, on the lowest flat and heaped clusters that a search with learned potentials and DFT found. Each semilocal method relaxed those, and any hybrid's or VASP's values are single points. A positive binding is a gain. One that breaks or much stretches a bond of the slab counts as reacted, and is used only where no other was found, or where most clusters react. A cluster is heaped if an atom sits on top of others, or stands over 1.2 Å above one and clearly further from the slab, so an upright one counts. Any other is called flat, and can be tilted, puckered or even three-dimensional. Either may be a saddle. This method missed our own marks against measurements. In r²SCAN+rVV10, dimers' binding on metals had a median error of 47% (0.09 eV; always guessing the measured median gives 34%), too strong in 6 of 14, with the right sign in 10 of 11 changes over 0.1 eV. Lone atoms' binding, nearly all on metals, had a median error of 26% (0.53 eV; always guessing the measured median gives 15%), too strong in 21 of 26, with the right sign in 48 of 62 changes over 0.1 eV. Whether the flat cluster of six is the lower gave the observed wetting in 50 of 59 pairs, and wrongly said 'wets' in 9 and 'does not wet' in 0, while guessing that metals alone are wetted gets 50. No nitride, silica or passivated face was among these. The search can miss a form's lowest cluster, and the slab, its mesh or a sheet's cell can be too small. A search of twice the effort from another seed, on 25 random pairs whose surface mostly stays intact, ended over 0.1 eV lower for 8 of 129 structures and as much higher for 1 (by at most 1.2 eV, or 11% of that one's binding against free atoms). It found 6 forms that the first hadn't, and missed 3. With a denser mesh (and a metal one layer thicker) or a wider sheet, the binding per atom of 12 clusters of four against free atoms moved by at most 0.09 eV (2%). Heaped less flat moved by at most 0.11 eV (10% of its mean size), but for one case whose new search missed the lowest heap, by 2.0 eV."], "members": [{"member": "2 atoms", "note": "Its own record lists doubts.", "r²SCAN+rVV10": 0.07, "PBEsol": 0.02, "HSE06+D3(BJ)": 0.18}, {"member": "4 atoms", "note": "Its flat form's atoms differ in height by 1.0 Å, so that form isn't a level layer. Its own record lists doubts.", "r²SCAN+rVV10": -1.67, "PBEsol": -1.93, "rev-vdW-DF2": -1.72, "HSE06+D3(BJ)": -1.62}, {"member": "5 atoms", "note": "Its own record lists doubts.", "r²SCAN+rVV10": -0.96, "PBEsol": -1.08, "rev-vdW-DF2": -0.85}, {"member": "6 atoms", "note": "Its flat form's atoms differ in height by 1.1 Å, so that form isn't a level layer. Its own record lists doubts.", "r²SCAN+rVV10": -1.92, "PBEsol": -1.91, "rev-vdW-DF2": -1.65, "HSE06+D3(BJ)": -1.87}], "agreement": {"margin": 0.05, "all methods": {"on_each_member's_sign": {"agree": 3, "disagree": 0, "too_close_to_tell": 1}, "on_each_pair's_order": {"agree": 5, "disagree": 1}}, "PBEsol against r²SCAN+rVV10": {"on_each_member's_sign": {"agree": 3, "disagree": 0, "too_close_to_tell": 1}, "on_each_pair's_order": {"agree": 5, "disagree": 0, "too_close_to_tell": 1}, "mean_difference": -0.105, "mean_absolute_difference_as_percent_of_the_mean_size": 9.5, "mean_absolute_difference_in_changes_between_members_as_percent_of_their_mean_size": 13.2}, "HSE06+D3(BJ) against r²SCAN+rVV10": {"on_each_member's_sign": {"agree": 3, "disagree": 0}, "on_each_pair's_order": {"agree": 3, "disagree": 0}, "mean_difference": 0.07, "mean_absolute_difference_as_percent_of_the_mean_size": 5.7, "mean_absolute_difference_in_changes_between_members_as_percent_of_their_mean_size": 3.0}, "rev-vdW-DF2 against r²SCAN+rVV10": {"on_each_member's_sign": {"agree": 3, "disagree": 0}, "on_each_pair's_order": {"agree": 2, "disagree": 1}, "mean_difference": 0.11, "mean_absolute_difference_as_percent_of_the_mean_size": 9.5, "mean_absolute_difference_in_changes_between_members_as_percent_of_their_mean_size": 33.3}}}, {"quantity": "binding of the last atom, against a lone adatom, in eV", "methods_and_checks": ["Slab DFT in our DFT code, on the lowest flat and heaped clusters that a search with learned potentials and DFT found. Each semilocal method relaxed those, and any hybrid's or VASP's values are single points. A positive binding is a gain. One that breaks or much stretches a bond of the slab counts as reacted, and is used only where no other was found, or where most clusters react. A cluster is heaped if an atom sits on top of others, or stands over 1.2 Å above one and clearly further from the slab, so an upright one counts. Any other is called flat, and can be tilted, puckered or even three-dimensional. Either may be a saddle. This method missed our own marks against measurements. In r²SCAN+rVV10, dimers' binding on metals had a median error of 47% (0.09 eV; always guessing the measured median gives 34%), too strong in 6 of 14, with the right sign in 10 of 11 changes over 0.1 eV. Lone atoms' binding, nearly all on metals, had a median error of 26% (0.53 eV; always guessing the measured median gives 15%), too strong in 21 of 26, with the right sign in 48 of 62 changes over 0.1 eV. Whether the flat cluster of six is the lower gave the observed wetting in 50 of 59 pairs, and wrongly said 'wets' in 9 and 'does not wet' in 0, while guessing that metals alone are wetted gets 50. No nitride, silica or passivated face was among these. The search can miss a form's lowest cluster, and the slab, its mesh or a sheet's cell can be too small. A search of twice the effort from another seed, on 25 random pairs whose surface mostly stays intact, ended over 0.1 eV lower for 8 of 129 structures and as much higher for 1 (by at most 1.2 eV, or 11% of that one's binding against free atoms). It found 6 forms that the first hadn't, and missed 3. With a denser mesh (and a metal one layer thicker) or a wider sheet, the binding per atom of 12 clusters of four against free atoms moved by at most 0.09 eV (2%). Heaped less flat moved by at most 0.11 eV (10% of its mean size), but for one case whose new search missed the lowest heap, by 2.0 eV."], "members": [{"member": "2 atoms", "note": "Its own record lists doubts.", "r²SCAN+rVV10": 2.68, "PBEsol": 3.24, "rev-vdW-DF2": 3.09, "HSE06+D3(BJ)": 2.6}, {"member": "3 atoms", "note": "Its own record lists doubts.", "r²SCAN+rVV10": 2.38, "PBEsol": 2.63, "rev-vdW-DF2": 2.35}, {"member": "4 atoms", "note": "Its flat form's atoms differ in height by 1.0 Å, so that form isn't a level layer. Its own record lists doubts.", "r²SCAN+rVV10": 3.62, "PBEsol": 4.06, "rev-vdW-DF2": 3.67}, {"member": "5 atoms", "note": "Its own record lists doubts.", "r²SCAN+rVV10": 1.45, "PBEsol": 1.73, "rev-vdW-DF2": 1.56}, {"member": "6 atoms", "note": "Its flat form's atoms differ in height by 1.1 Å, so that form isn't a level layer. Its own record lists doubts.", "r²SCAN+rVV10": 2.58, "PBEsol": 2.99, "rev-vdW-DF2": 2.7}], "agreement": {"margin": 0.05, "all methods": {"on_each_member's_sign": {"agree": 5, "disagree": 0}, "on_each_pair's_order": {"agree": 10, "disagree": 0}}, "PBEsol against r²SCAN+rVV10": {"on_each_member's_sign": {"agree": 5, "disagree": 0}, "on_each_pair's_order": {"agree": 10, "disagree": 0}, "mean_difference": 0.388, "mean_absolute_difference_as_percent_of_the_mean_size": 15.3, "mean_absolute_difference_in_changes_between_members_as_percent_of_their_mean_size": 16.8}, "rev-vdW-DF2 against r²SCAN+rVV10": {"on_each_member's_sign": {"agree": 5, "disagree": 0}, "on_each_pair's_order": {"agree": 10, "disagree": 0}, "mean_difference": 0.132, "mean_absolute_difference_as_percent_of_the_mean_size": 5.7, "mean_absolute_difference_in_changes_between_members_as_percent_of_their_mean_size": 20.5}}}]}